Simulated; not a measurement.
{"formula": "KBa3TaO6", "space_group": "R-3c", "property": "band gap", "method": {"name": "HSE06, without phonons or spin–orbit coupling, but for the values that name the coupling", "program": "dft"}, "notes": ["HSE06's band edges were sought on its k-mesh, at points where the ground state's bands lie at or near their edges, and where its own levels pointed to a narrower gap. So a place that symmetry doesn't fix is usually taken from those bands, and is only rough.", "The change that spin–orbit coupling makes to the gap is from HSE06 made self-consistent with it.", "Coordinates of k are in the reciprocal axes of the conventional cell."], "structure": {"cell": {"a": 10.204, "c": 12.735}, "sites": [["K", "6a", 0, 0, 0.25], ["Ba", "18e", 0.3535, 0, 0.25], ["Ta", "6b", 0, 0, 0], ["O", "36f", 0.0209, 0.1721, 0.4097]], "relaxed_in": "r²SCAN", "starting_structure": "a guess, made by putting other elements into another crystal's structure, and relaxing or resizing it with learned potentials"}, "values": {"band_gap_eV": 5.03, "gap_type": "indirect, but nearly direct", "valence_top_at": "near k = (0.33, 0.33, 0)", "conduction_bottom_at": "zone-boundary point k = (0, 0.5, 1)", "least_direct_gap_eV": 5.04, "least_direct_gap_at": "zone-boundary point k = (0, 0.5, 1)", "band_gap_with_spin_orbit_eV": 5.0, "gap_type_with_spin_orbit": "indirect", "least_direct_gap_with_spin_orbit_eV": 5.04}, "ground_state": {"method": "r²SCAN", "program": "dft", "energy_above_hull_meV_per_atom": 0, "band_gap_eV": 3.99, "band_gap_with_spin_orbit_eV": 3.96, "magnetic_order": "none"}, "notes_on_the_results": {"notes": ["At their nearest, the two edges' k-points lie 0.21 Å⁻¹ apart."], "on_the_method": {"known_error": "In our tests on 35 oxides of early transition metals to which it gave over 4 eV, HSE06's gap was always wider than the measured one, mostly an edge of absorption, by 1.0 eV on average."}}, "run_times": {"this_property": ["HSE06 single point with band energies, 2 runs (22 atoms, 3×3×3 k-mesh): 22 s (bands at 4 k-points) and 22 s (bands at 2 k-points) on 16 vCPUs (AMD EPYC).", "HSE06+SOC single point with band energies (22 atoms, 3×3×3 k-mesh, bands at 2 k-points): 6.3 min on 32 vCPUs (Intel Xeon).", "Together these used 3.6 vCPU-hours."]}}